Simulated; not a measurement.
{"series": "Local modes of Si on a site of Ge paired with another defect, in germanium", "what_changes": "the partner, with the pair's charge", "about": "These values are gathered from the members' own records, and the series may have further members that aren't given here. A pair of members is compared in the methods that have both. The methods disagree on it if two put it in opposite orders, each by more than any stated margin, and it's otherwise too close to tell if one is within that margin. Signs are counted likewise. A percentage is null where the mean size is within the margin. Agreement between methods doesn't show that they're right.", "quantities": [{"quantity": "the harmonic wavenumber of the highest local vibrational mode of the defect's light atoms and their neighbours, in cm⁻¹", "methods_and_checks": ["Plane-wave PAW DFT in VASP, by finite displacements, in cells of 64 to 224 sites. Each method relaxes the defect itself, on one fixed lattice. A mode counts as local only outside the host's phonon bands, so a defect with none may still vibrate faster than one whose mode lies in a gap between them. Another method's value is for the mode that is highest in r²SCAN, though it may not be that method's own highest. It's r²SCAN's value times their ratio, which may be from a smaller cell or fewer k-points. A small v is a vacancy. For modes of heavier atoms, r²SCAN passed a check against 45 measured lines in semiconductors, with none in an oxide. It found no mode for one. Its harmonic values of the rest were 2.0% off on average and 9% at worst, and its changes between defects in one host were 8% off, with the right sign in 269 of the 270 that were over 3%. HSE06 was about 2% off, and PBEsol and RPBE 3 to 4% too low."], "members": [{"member": "Si_Ge–Li_i(+1)", "note": "In r²SCAN it lies 31% above the host's phonon bands. The light atom with the largest share is Si (46%), which is nearest to Ge at 2.41 Å and Ge at 2.41 Å.", "r²SCAN": 389.0, "HSE06": 387.0, "PBEsol": 376.0, "RPBE": 380.0}, {"member": "Si_Ge–Si_Ge(0)", "note": "In r²SCAN it lies 51% above the host's phonon bands. The light atom with the largest share is Si (49%), which is nearest to Si at 2.37 Å and Ge at 2.41 Å.", "r²SCAN": 447.0, "HSE06": 453.0, "PBEsol": 438.0, "RPBE": 448.0}, {"member": "P_Ge–Si_Ge(+1)", "note": "In r²SCAN it lies 33% above the host's phonon bands. The light atom with the largest share is Si (51%), which is nearest to P at 2.35 Å and Ge at 2.42 Å.", "r²SCAN": 394.0, "HSE06": 402.0, "PBEsol": 387.0, "RPBE": 400.0}, {"member": "Ga_Ge–Si_Ge(-1)", "note": "In r²SCAN it lies 31% above the host's phonon bands. The light atom with the largest share is Si (80%), which is nearest to Ga at 2.39 Å and Ge at 2.40 Å.", "r²SCAN": 389.0, "HSE06": 394.0, "PBEsol": 381.0, "RPBE": 391.0}, {"member": "As_Ge–Si_Ge(+1)", "note": "In r²SCAN it lies 30% above the host's phonon bands. The light atom with the largest share is Si (80%), which is nearest to Ge at 2.41 Å and Ge at 2.41 Å.", "r²SCAN": 385.0, "HSE06": 394.0, "PBEsol": 378.0, "RPBE": 388.0}, {"member": "In_Ge–Si_Ge(-1)", "note": "In r²SCAN it lies 31% above the host's phonon bands. The light atom with the largest share is Si (79%), which is nearest to Ge at 2.38 Å and Ge at 2.38 Å.", "r²SCAN": 389.0, "HSE06": 394.0, "PBEsol": 380.0, "RPBE": 390.0}, {"member": "Si_Ge–Sn_Ge(0)", "note": "In r²SCAN it lies 31% above the host's phonon bands. The light atom with the largest share is Si (79%), which is nearest to Ge at 2.39 Å and Ge at 2.39 Å.", "r²SCAN": 389.0, "HSE06": 396.0, "PBEsol": 381.0, "RPBE": 391.0}, {"member": "Sb_Ge–Si_Ge(+1)", "note": "In r²SCAN it lies 31% above the host's phonon bands. The light atom with the largest share is Si (80%), which is nearest to Ge at 2.40 Å and Ge at 2.40 Å.", "r²SCAN": 390.0, "HSE06": 398.0, "PBEsol": 383.0, "RPBE": 393.0}, {"member": "Bi_Ge–Si_Ge(+1)", "note": "In r²SCAN it lies 32% above the host's phonon bands. The light atom with the largest share is Si (80%), which is nearest to Ge at 2.39 Å and Ge at 2.39 Å.", "r²SCAN": 393.0, "HSE06": 400.0, "PBEsol": 384.0, "RPBE": 394.0}], "agreement": {"margin": 10.0, "all methods": {"on_each_member's_sign": {"agree": 9, "disagree": 0}, "on_each_pair's_order": {"agree": 8, "disagree": 0, "too_close_to_tell": 28}}, "HSE06 against r²SCAN": {"on_each_member's_sign": {"agree": 9, "disagree": 0}, "on_each_pair's_order": {"agree": 8, "disagree": 0, "too_close_to_tell": 28}, "mean_difference": 5.89, "mean_absolute_difference_as_percent_of_the_mean_size": 1.6, "mean_absolute_difference_in_changes_between_members_as_percent_of_their_mean_size": 22.1}, "PBEsol against r²SCAN": {"on_each_member's_sign": {"agree": 9, "disagree": 0}, "on_each_pair's_order": {"agree": 8, "disagree": 0, "too_close_to_tell": 28}, "mean_difference": -8.56, "mean_absolute_difference_as_percent_of_the_mean_size": 2.2, "mean_absolute_difference_in_changes_between_members_as_percent_of_their_mean_size": 12.9}, "RPBE against r²SCAN": {"on_each_member's_sign": {"agree": 9, "disagree": 0}, "on_each_pair's_order": {"agree": 8, "disagree": 0, "too_close_to_tell": 28}, "mean_difference": 1.11, "mean_absolute_difference_as_percent_of_the_mean_size": 0.8, "mean_absolute_difference_in_changes_between_members_as_percent_of_their_mean_size": 26.1}}}]}